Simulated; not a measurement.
{"material": "I4/mmm Pt₂Si(112) on Cmc2₁ BaMgF₄(010)", "family": "metals on semiconductors and insulators", "design": {"substrate": "BaMgF4", "film": "Pt2Si", "fit": 1}, "method": "One abrupt interface between two stoichiometric slabs in vacuum, at 0 K, with the film strained to the substrate. Indices are on the axes of each space group's standard setting. Each crystal was relaxed beforehand in r²SCAN+rVV10 in VASP. The learned potential PET-MAD ranked its faces and endings, and with D3 chose the arrangement, and but for magnetic metals and some other magnets set the film's thinning and inner displacements and each slab's far face, which DFT holds as they are. r²SCAN+rVV10 in our DFT code (PAW, 480 eV, dipole correction) relaxed up to 6 Å on each side of the interface, and the same atoms of each slab alone, for up to three pairs of endings. The values are those of the pair with the highest work of separation less the cost of its two cuts, which is the potential's less what the bare slabs gain in DFT. Band edges are those of the unstrained bulk crystals in HSE06, plus any spin–orbit shift from r²SCAN in VASP, lined up by the atoms' potentials in each slab's middle, and followed to the interface along any field there.", "check_against_measurements": {"summary": "The barriers were compared with published measurements on 249 pairs, whatever face was measured and with a pair's two barriers related by its measured gap, and were 0.45 eV off for electrons and 0.53 for holes (root mean square), with the largest misses on wide gaps. Their differences between two substrates under one metal beat predicting none, though for electrons only narrowly without the gaps of over 5 eV, but those between two metals on one substrate didn't: they were 0.44 eV off against 0.38, though 70% of those measured at 0.2 eV or more had the right sign. The works were compared with those of 62 pairs, mostly from liquid drops on ceramics or glass and then raised by 28% (the median by which the solid metals' calculated surface energies exceed their liquids' measured surface tensions), and were 0.76 J/m² too high on average, most of all on nitrides, SiC and diamond, and their differences were worse than predicting none (1.04 against 0.54 J/m²). The dipole is unchecked. Where two metals' barriers were calculated to differ by 0.65 eV or more, the measured difference was typically a third of that, so a ranking of metals is the calculation's, and may not hold in real contacts. The 25 electron barriers that were calculated at 0.6 eV or less, with 1.5 eV or more for holes, were 0.5 eV too low on average. About a fifth of the library was added after this comparison: most of its magnets, ordered alloys and semimetals, every crystal of over 24 atoms, and those with Pr, Nd or a noble gas. Eleven electron barriers with those metals, seven of them Cr's, were then 0.77 eV off, or 0.43 without Cr on BN, which was 2.2 eV too low. Three more were stopped unfinished.", "properties": {"electron barrier": {"bar": "missed, with an error in a change of substrate of 0.63 eV, against a bar of 0.40 and 1.31 for predicting no change", "least_change_taken_as_resolved": "0.65 eV"}, "hole barrier": {"bar": "missed, with an error in a change of substrate of 0.80 eV, against a bar of 0.40 and 1.71 for predicting no change", "least_change_taken_as_resolved": "0.8 eV"}}, "failed": {"a barrier's change between two metals on one substrate": "an error of 0.44 eV, against a bar of 0.40 and 0.38 for predicting no change", "work of separation": "an error in a change of 1.04 J/m², against a bar of 0.45 and 0.54 for predicting no change"}}, "known_limit": "Against measurements of liquid metals on crystals with a gap, this method's works of separation did worse than predicting no change. They are those of ideal, clean faces, and can be many times the measured ones, above all on diamond, SiC and nitrides. Our DFT code often warns that a k-mesh, which is shifted off Γ, lacks the crystal's symmetry. For 107 bulk crystals with that warning, the HSE06 gaps were within 0.1 eV of VASP's. Its effect on the slabs is untested.", "warnings": ["Nothing tests how far the two crystals would react in time, or whether this interface could be grown. Other faces, endings or oxygen contents can give very different values."], "substrate": {"formula": "BaMgF4", "space_group": "Cmc2_1", "lattice_lengths_A": [4.108, 14.245, 5.765], "face": "(010)", "cells_in_the_ending": 1, "outer_planes_before_relaxing": "F, F at 0.4 Å, Ba at 0.7 Å, MgF at 1.6 Å", "on_the_relaxed_bare_face": "each element's outermost atom lies at a depth of 0.0 Å for F, 0.9 Å for Ba and 1.4 Å for Mg", "hse06_gap_eV": 9.46, "r2scan_rvv10_gap_without_spin_orbit_coupling_eV": 8.11, "spin_orbit_coupling_included": true, "bare_ionisation_energy_eV": 10.19, "bare_electron_affinity_eV": 0.72}, "film": {"formula": "Pt2Si", "space_group": "I4/mmm", "lattice_lengths_A": [3.938, 3.938, 5.954], "face": "(112)", "cells_in_the_ending": 1, "outer_planes_before_relaxing": "Pt₂Si, Pt₂Si at 2.0 Å", "on_the_relaxed_bare_face": "each element's outermost atom lies at a depth of 0.0 Å for Si and 0.2 Å for Pt", "note": "The lattice lengths are the unstrained crystal's, and the bare levels the strained film's.", "bare_work_function_eV": 5.33}, "fit": "1 cell of Pt₂Si(112) on 1 of BaMgF₄(010), with [11-1] along [100], in 23.7 Å² and 54 atoms; the film is strained by +3.5% and +0.8% in the plane and −2.1% along its normal", "values": {"electron_barrier_eV": 3.26, "hole_barrier_eV": 6.21, "work_of_separation_J_per_m2": 0.52, "shortest_distance_across_A": 1.96, "interface_dipole_eV": 1.35}, "standard_errors": {}, "definitions": {"electron_barrier_eV": "The substrate's conduction edge less the Fermi level.", "hole_barrier_eV": "The Fermi level less the substrate's valence edge.", "work_of_separation_J_per_m2": "The energy to part the interface into two relaxed slabs, with the film still strained.", "shortest_distance_across_A": "The shortest distance between an atom of the substrate and one of the film.", "interface_dipole_eV": "How far joining raises the film's levels against the substrate's, from where a common vacuum level puts them."}, "search": ["the learned potential PET-MAD, with D3's dispersion, relaxed 32 placings, and has a work of separation of 0.66 J/m² for this one", "BaMgF₄ ends, before relaxing and in one cell of its face, in F, F at 0.4 Å, Ba at 0.7 Å, MgF at 1.6 Å", "Pt₂Si ends, before relaxing and in one cell of its face, in Pt₂Si, Pt₂Si at 2.0 Å"], "other_endings": [], "bonding": "shortest distance across 1.96 Å (Si–F, the film's atom first); contacts within 1.17 times their covalent radii and 0.7 Å of both atoms' shortest: Si–F 4.2 per nm² at 1.96 Å, Pt–Ba 8.4 per nm² at 3.23–3.90 Å", "structure": {"cell_A": [[4.108, 0.0, 0.0], [0.0, 5.765, 0.0], [0.0, 0.0, 46.08]], "symbols": "F F Ba Mg F F F F Mg Ba F F F F Ba Mg F F F F Mg Ba F F F F Ba Mg F F F F Mg Ba F F Pt Pt Si Pt Pt Si Pt Pt Si Pt Pt Si Pt Pt Si Pt Pt Si", "substrate_atoms": 36, "positions_from_the_learned_potential_A": [[2.05, 4.31, 7.1], [2.05, 1.43, 7.48], [4.11, 2.89, 7.97], [2.06, 5.61, 8.54], [4.11, 5.57, 8.71], [2.05, 3.89, 9.62], [2.05, 0.96, 10.18], [0.0, 2.66, 11.01], [2.06, 2.69, 11.15], [0.0, 5.75, 11.98], [2.05, 4.2, 12.33], [2.05, 1.51, 12.7], [0.0, 4.4, 14.22], [4.11, 1.32, 14.59], [2.05, 2.87, 14.95], [0.0, 5.57, 15.78], [2.05, 5.54, 15.9], [0.0, 3.82, 16.71], [0.0, 0.94, 17.34], [2.05, 2.66, 18.15], [0.0, 2.69, 18.27], [2.05, 5.75, 19.1], [0.0, 4.2, 19.46], [4.11, 1.51, 19.82], [2.05, 4.4, 21.35], [2.05, 1.32, 21.71], [4.11, 2.88, 22.01], [2.05, 5.57, 22.91], [4.11, 5.55, 23.05], [2.05, 3.78, 23.82], [2.06, 0.89, 24.56], [0.0, 2.61, 25.35], [2.05, 2.68, 25.39], [4.11, 5.62, 26.23], [2.05, 4.23, 26.49], [2.06, 1.61, 27.08], [2.08, 0.28, 38.85], [2.08, 3.32, 38.86], [0.03, 4.68, 38.98], [0.03, 3.22, 36.96], [0.03, 0.38, 36.96], [2.08, 1.8, 37.04], [2.07, 0.35, 35.02], [2.07, 3.25, 35.02], [0.01, 4.68, 35.02], [0.01, 3.23, 33.06], [0.02, 0.37, 33.07], [2.07, 1.8, 33.04], [2.07, 0.33, 31.15], [2.07, 3.25, 31.11], [0.02, 4.68, 31.07], [0.01, 3.26, 29.2], [0.01, 0.58, 29.34], [2.06, 1.86, 28.91]], "relaxed_positions_A": [[2.05, 4.31, 7.1], [2.05, 1.43, 7.48], [4.11, 2.89, 7.97], [2.06, 5.61, 8.54], [4.11, 5.57, 8.71], [2.05, 3.89, 9.62], [2.05, 0.96, 10.18], [0.0, 2.66, 11.01], [2.06, 2.69, 11.15], [0.0, 5.75, 11.98], [2.05, 4.2, 12.33], [2.05, 1.51, 12.7], [0.0, 4.4, 14.22], [4.11, 1.32, 14.59], [2.05, 2.87, 14.95], [0.0, 5.57, 15.78], [2.05, 5.54, 15.9], [0.0, 3.82, 16.71], [0.0, 0.94, 17.34], [2.05, 2.66, 18.15], [0.0, 2.69, 18.27], [2.05, 5.75, 19.1], [0.0, 4.2, 19.46], [4.11, 1.51, 19.82], [2.05, 4.4, 21.35], [2.05, 1.32, 21.71], [4.11, 2.87, 22.06], [2.05, 5.57, 22.91], [4.11, 5.54, 23.03], [2.06, 3.77, 23.79], [2.06, 0.9, 24.54], [0.0, 2.62, 25.28], [2.06, 2.69, 25.4], [4.11, 5.68, 26.25], [2.06, 4.27, 26.46], [2.06, 1.59, 27.05], [2.07, 0.29, 38.93], [2.07, 3.33, 38.94], [0.02, 4.7, 39.06], [0.02, 3.23, 37.04], [0.02, 0.39, 37.03], [2.07, 1.81, 37.12], [2.06, 0.36, 35.1], [2.06, 3.26, 35.1], [0.0, 4.69, 35.1], [0.01, 3.24, 33.13], [0.01, 0.37, 33.14], [2.06, 1.81, 33.11], [2.06, 0.35, 31.21], [2.06, 3.26, 31.18], [0.01, 4.69, 31.15], [0.01, 3.23, 29.29], [0.01, 0.58, 29.41], [2.06, 1.86, 28.99]], "largest_force_eV_per_A": 0.064}, "run_times": ["structure search with the learned potential PET-MAD and D3 (54 atoms): 143 s on 16 vCPUs (AMD EPYC).", "r²SCAN+rVV10 potentials and edges of a bulk crystal in our DFT code (12 atoms): 6 s on 16 vCPUs (AMD EPYC).", "HSE06 band edges of a bulk crystal in our DFT code (12 atoms): 13 s on 16 vCPUs (AMD EPYC).", "r²SCAN+rVV10 relaxation of a slab in our DFT code, 3 runs (18 to 54 atoms): 31 to 165 s each on 16 vCPUs (AMD EPYC, Intel Xeon).", "r²SCAN+rVV10 single point of a slab in our DFT code, 3 runs (18 to 54 atoms): 22 to 135 s each on 16 vCPUs (AMD EPYC, Intel Xeon)."]}